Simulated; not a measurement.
{"series": "Thermal ALD from Ti(CH3CH(CH3)O)4 and SiH2I2", "what_changes": "the film or its face", "about": "These values are gathered from the members' own records, and the series may have further members that aren't given here. A pair of members is compared in the methods that have both. The methods disagree on it if two put it in opposite orders, each by more than any stated margin, and it's otherwise too close to tell if one is within that margin. Signs are counted likewise. A percentage is null where the mean size is within the margin. Agreement between methods doesn't show that they're right.", "quantities": [{"quantity": "the lowest temperature at which the precursor by itself goes on depositing its metal, or a carbide, nitride, oxide or phosphide of it, in K", "methods_and_checks": ["Our own mean-field simulations of thermal ALD on one face of the film, every 25 °C from 50 to 650 °C, with rate constants from plane-wave DFT: rev-vdW-DF2's structures and vibrations, and each functional's single points. Doses are 10 Pa of the precursor for 2 s and 100 Pa of each co-reactant for 10 s. optB88-vdW is close kin to rev-vdW-DF2, and RPBE has no dispersion, which can give a molecule a false barrier to landing. The model has only the film's own surface and buries free carbon only where a quantity says so, so it can miss the decomposition that ends a real window. It assumes that by-products never return, so that an uphill cycle can run, that a dose of Si or B limits itself, and that just one layer of a compound film can react in a cycle, and mixes freely. It also assumes that H and a co-reactant's own species don't crowd the precursor's, though in DFT's layers they do. Many windows rest on that, so a note gives rev-vdW-DF2's value with shared crowding where it differs. Each cycle has its own list of steps, whose choice can change a carbon-bearing precursor's growth hundreds of times, and decide whether there is any. A full layer can jam, since a step's products need their whole size in it, which can give a false lack of growth. Growth can be very sensitive to those sizes: making one residue 7% smaller cut one cycle's a hundredfold, and giving fragments that differ only in H their own sizes, in place of one, moved some onsets by over 200 K, in several functionals alike. Growth counts as the film's where it's near its composition, the precursor doesn't go on depositing with its residues, and no one foreign solid stays favoured, with over one atom a nm² of its foreign elements on the face, through all the doses (in unlimited growth, the precursor's) of the last cycle, or of most of the last ones where they swing. One usually is after some dose, so a real film may be impure. Growth doesn't count as self-limited where a longer dose of the precursor, or of a co-reactant with Al or Zn, was found to raise the deposit steeply, to several layers. All four functionals put every checked deposition from a halide, a carbonyl or RuO4 too far uphill, by about half of its enthalpy's mean size, so a lack of growth, or etching, may be false even where they agree. This model missed our pass mark against published processes (70% of each outcome right, and temperatures within 50 K, better than guessing their median and 75% in order). So did an earlier version, whose cases guided its changes. It ran at its own doses, on flat faces, and is fitted to no case, but wasn't built blind to any. Growth counted, self-limited or not, at any temperature that the paper tried, unless one foreign solid stayed favoured. The figures are rev-vdW-DF2's. Its new cases are too few for a pass. Of 6 processes that grew the metal, it grew it in 3, but all of those are just old cases with one more dose. In 6 that grew an oxide or a nitride, it grew no metal, but nothing else either. For 7 precursors, its temperatures of decomposition were a mean 219 K from the published ones (42% of the absolute temperature; +162 K with its sign), or 120 K (23%; +40 K) if their carbon can become graphite, against 85 K for guessing their median. Many of the published ones are only upper bounds, and one is disputed. On the old cases, which are no test of the changes, it grew the metal in 19 of the 24 that did (RPBE in 4, and rev-vdW-DF2 in 2 if every adsorbate crowds every other), and wrongly in 3 of the 11 that didn't. It was off by 78 K (16%; +58 K) in 18 lowest reported temperatures of growth, against 47 K for guessing, and by 267 K (50%; +255 K) in 8 of decomposition, or 126 K (24%; +37 K) with graphite, against 86 K. Temperatures outside 50 to 650 °C count as those ends, and without graphite 9 of the 15 precursors didn't decompose below 650 °C. Most of the processes that grew the metal burn the ligands of Ru, Rh or Ir, and none confirms the model's growth from a chloride, or of a silicide or an aluminide. The model also missed our pass mark on published processes for Co, Cu, Ni, Pt, W and four nitrides, with no silicide or aluminide among them. They were listed beforehand, but the model was then changed after runs on closely related cycles, and a few weren't calculated. In rev-vdW-DF2 it grew the metal in 13 of 15 that did (7 if every adsorbate crowds every other, and 4 in RPBE), though two of those were only a Cu precursor's own decomposition. The count stayed at 13 until more of nitrogen's steps were added, which made it 14, but that came after these results had been seen, so the gain is no test. It grew the metal in just 2 of 12 more that had been set aside as poorer tests. It grew a conducting nitride in 2 of 10 that did, and only from 450 °C. Of 28 that gave an oxide, another nitride or nothing, it wrongly grew the conductor in 11 (4 with that crowding), and nothing in 14. With O₂ or O₃ as the only co-reactant, all 12 processes of Co, Cu, Ni and W really gave oxides, but it gave the metal in 7. It was off by a mean 122 K (23% of the absolute temperature; +89 K with its sign) in 11 lowest reported temperatures of growth, most of all on the nitrides, against 79 K for guessing their median. In 11 temperatures of decomposition, many only bounds and none on Cu or Ni, it was off by 264 K (51%; +264 K), or 135 K (26%; +84 K) with graphite, against 66 K. Those figures count as 650 °C the 2 that didn't grow below that, and the 7 that didn't decompose (1 with graphite)."], "members": [{"member": "C49-TiSi₂(021)", "note": "No temperature can be given in RPBE. With shared crowding, 648 K. Any metal from the precursor by itself grows at this compound face's rates, though it would soon cover the face, so such growth may be false. The precursor's carbon has no sink in the model's main runs, so any that stays shuts the face, and limits the growth by assumption. A lack of deposition by the precursor alone, or a window's upper end, is therefore no sign that it's stable. In the other limit, if its carbon can also become graphite with no barrier, which may be too easy, the precursor alone first goes on depositing at 200 °C in rev-vdW-DF2. Only bare C atoms and chains become graphite, so any other fragments can jam the face, and delay that by over 100 K.", "rev-vdW-DF2": 598.0, "r²SCAN+rVV10": 648.0, "optB88-vdW": 698.0}, {"member": "C54-TiSi₂(111)", "note": "No temperature can be given in rev-vdW-DF2, r²SCAN+rVV10, optB88-vdW and RPBE. The precursor's carbon has no sink in the model's main runs, so any that stays shuts the face, and limits the growth by assumption. A lack of deposition by the precursor alone, or a window's upper end, is therefore no sign that it's stable. In the other limit, if its carbon can also become graphite with no barrier, which may be too easy, the precursor alone first goes on depositing at 650 °C in rev-vdW-DF2. Only bare C atoms and chains become graphite, so any other fragments can jam the face, and delay that by over 100 K. Near or below the simulated amounts of O*, DFT's layers rebuild the face or react, so their saturation is unsure, and a real face may go on reacting."}, {"member": "C54-TiSi₂(131)", "note": "No temperature can be given in rev-vdW-DF2 and r²SCAN+rVV10. With shared crowding, 823 K. Any metal from the precursor by itself grows at this compound face's rates, though it would soon cover the face, so such growth may be false. The precursor's carbon has no sink in the model's main runs, so any that stays shuts the face, and limits the growth by assumption. A lack of deposition by the precursor alone, or a window's upper end, is therefore no sign that it's stable. In the other limit, if its carbon can also become graphite with no barrier, which may be too easy, the precursor alone first goes on depositing at 300 °C in rev-vdW-DF2. Only bare C atoms and chains become graphite, so any other fragments can jam the face, and delay that by over 100 K.", "optB88-vdW": 898.0, "RPBE": 573.0}, {"member": "Ti₅Si₃(0001)", "note": "No temperature can be given in rev-vdW-DF2, r²SCAN+rVV10, optB88-vdW and RPBE. The precursor's carbon has no sink in the model's main runs, so any that stays shuts the face, and limits the growth by assumption. A lack of deposition by the precursor alone, or a window's upper end, is therefore no sign that it's stable. In the other limit, if its carbon can also become graphite with no barrier, which may be too easy, the precursor alone still stops up to 650 °C in rev-vdW-DF2. Other residues, or fragments that don't reach bare C, can still shut the face, so that is no sign of stability either."}]}, {"quantity": "the lowest temperature at which one dose of the precursor by itself leaves a C atom a nm² in broken ligands, in K", "methods_and_checks": ["Our own mean-field simulations of thermal ALD on one face of the film, every 25 °C from 50 to 650 °C, with rate constants from plane-wave DFT: rev-vdW-DF2's structures and vibrations, and each functional's single points. Doses are 10 Pa of the precursor for 2 s and 100 Pa of each co-reactant for 10 s. optB88-vdW is close kin to rev-vdW-DF2, and RPBE has no dispersion, which can give a molecule a false barrier to landing. The model has only the film's own surface and buries free carbon only where a quantity says so, so it can miss the decomposition that ends a real window. It assumes that by-products never return, so that an uphill cycle can run, that a dose of Si or B limits itself, and that just one layer of a compound film can react in a cycle, and mixes freely. It also assumes that H and a co-reactant's own species don't crowd the precursor's, though in DFT's layers they do. Many windows rest on that, so a note gives rev-vdW-DF2's value with shared crowding where it differs. Each cycle has its own list of steps, whose choice can change a carbon-bearing precursor's growth hundreds of times, and decide whether there is any. A full layer can jam, since a step's products need their whole size in it, which can give a false lack of growth. Growth can be very sensitive to those sizes: making one residue 7% smaller cut one cycle's a hundredfold, and giving fragments that differ only in H their own sizes, in place of one, moved some onsets by over 200 K, in several functionals alike. Growth counts as the film's where it's near its composition, the precursor doesn't go on depositing with its residues, and no one foreign solid stays favoured, with over one atom a nm² of its foreign elements on the face, through all the doses (in unlimited growth, the precursor's) of the last cycle, or of most of the last ones where they swing. One usually is after some dose, so a real film may be impure. Growth doesn't count as self-limited where a longer dose of the precursor, or of a co-reactant with Al or Zn, was found to raise the deposit steeply, to several layers. All four functionals put every checked deposition from a halide, a carbonyl or RuO4 too far uphill, by about half of its enthalpy's mean size, so a lack of growth, or etching, may be false even where they agree. This model missed our pass mark against published processes (70% of each outcome right, and temperatures within 50 K, better than guessing their median and 75% in order). So did an earlier version, whose cases guided its changes. It ran at its own doses, on flat faces, and is fitted to no case, but wasn't built blind to any. Growth counted, self-limited or not, at any temperature that the paper tried, unless one foreign solid stayed favoured. The figures are rev-vdW-DF2's. Its new cases are too few for a pass. Of 6 processes that grew the metal, it grew it in 3, but all of those are just old cases with one more dose. In 6 that grew an oxide or a nitride, it grew no metal, but nothing else either. For 7 precursors, its temperatures of decomposition were a mean 219 K from the published ones (42% of the absolute temperature; +162 K with its sign), or 120 K (23%; +40 K) if their carbon can become graphite, against 85 K for guessing their median. Many of the published ones are only upper bounds, and one is disputed. On the old cases, which are no test of the changes, it grew the metal in 19 of the 24 that did (RPBE in 4, and rev-vdW-DF2 in 2 if every adsorbate crowds every other), and wrongly in 3 of the 11 that didn't. It was off by 78 K (16%; +58 K) in 18 lowest reported temperatures of growth, against 47 K for guessing, and by 267 K (50%; +255 K) in 8 of decomposition, or 126 K (24%; +37 K) with graphite, against 86 K. Temperatures outside 50 to 650 °C count as those ends, and without graphite 9 of the 15 precursors didn't decompose below 650 °C. Most of the processes that grew the metal burn the ligands of Ru, Rh or Ir, and none confirms the model's growth from a chloride, or of a silicide or an aluminide. The model also missed our pass mark on published processes for Co, Cu, Ni, Pt, W and four nitrides, with no silicide or aluminide among them. They were listed beforehand, but the model was then changed after runs on closely related cycles, and a few weren't calculated. In rev-vdW-DF2 it grew the metal in 13 of 15 that did (7 if every adsorbate crowds every other, and 4 in RPBE), though two of those were only a Cu precursor's own decomposition. The count stayed at 13 until more of nitrogen's steps were added, which made it 14, but that came after these results had been seen, so the gain is no test. It grew the metal in just 2 of 12 more that had been set aside as poorer tests. It grew a conducting nitride in 2 of 10 that did, and only from 450 °C. Of 28 that gave an oxide, another nitride or nothing, it wrongly grew the conductor in 11 (4 with that crowding), and nothing in 14. With O₂ or O₃ as the only co-reactant, all 12 processes of Co, Cu, Ni and W really gave oxides, but it gave the metal in 7. It was off by a mean 122 K (23% of the absolute temperature; +89 K with its sign) in 11 lowest reported temperatures of growth, most of all on the nitrides, against 79 K for guessing their median. In 11 temperatures of decomposition, many only bounds and none on Cu or Ni, it was off by 264 K (51%; +264 K), or 135 K (26%; +84 K) with graphite, against 66 K. Those figures count as 650 °C the 2 that didn't grow below that, and the 7 that didn't decompose (1 with graphite)."], "members": [{"member": "C49-TiSi₂(021)", "note": "None up to 923 K in RPBE. Any metal from the precursor by itself grows at this compound face's rates, though it would soon cover the face, so such growth may be false. The precursor's carbon has no sink in the model's main runs, so any that stays shuts the face, and limits the growth by assumption. A lack of deposition by the precursor alone, or a window's upper end, is therefore no sign that it's stable. In the other limit, if its carbon can also become graphite with no barrier, which may be too easy, the precursor alone first goes on depositing at 200 °C in rev-vdW-DF2. Only bare C atoms and chains become graphite, so any other fragments can jam the face, and delay that by over 100 K.", "rev-vdW-DF2": 398.0, "r²SCAN+rVV10": 448.0, "optB88-vdW": 448.0}, {"member": "C54-TiSi₂(111)", "note": "None up to 923 K in RPBE. With shared crowding, 398 K. The precursor's carbon has no sink in the model's main runs, so any that stays shuts the face, and limits the growth by assumption. A lack of deposition by the precursor alone, or a window's upper end, is therefore no sign that it's stable. In the other limit, if its carbon can also become graphite with no barrier, which may be too easy, the precursor alone first goes on depositing at 650 °C in rev-vdW-DF2. Only bare C atoms and chains become graphite, so any other fragments can jam the face, and delay that by over 100 K. Near or below the simulated amounts of O*, DFT's layers rebuild the face or react, so their saturation is unsure, and a real face may go on reacting.", "rev-vdW-DF2": 373.0, "r²SCAN+rVV10": 398.0, "optB88-vdW": 398.0}, {"member": "C54-TiSi₂(131)", "note": "Perhaps lower in rev-vdW-DF2, r²SCAN+rVV10 and optB88-vdW. With shared crowding, 498 K. Any metal from the precursor by itself grows at this compound face's rates, though it would soon cover the face, so such growth may be false. The precursor's carbon has no sink in the model's main runs, so any that stays shuts the face, and limits the growth by assumption. A lack of deposition by the precursor alone, or a window's upper end, is therefore no sign that it's stable. In the other limit, if its carbon can also become graphite with no barrier, which may be too easy, the precursor alone first goes on depositing at 300 °C in rev-vdW-DF2. Only bare C atoms and chains become graphite, so any other fragments can jam the face, and delay that by over 100 K.", "rev-vdW-DF2": 323.0, "r²SCAN+rVV10": 323.0, "optB88-vdW": 323.0, "RPBE": 648.0}, {"member": "Ti₅Si₃(0001)", "note": "None up to 923 K in RPBE. Perhaps lower in rev-vdW-DF2, r²SCAN+rVV10 and optB88-vdW. The precursor's carbon has no sink in the model's main runs, so any that stays shuts the face, and limits the growth by assumption. A lack of deposition by the precursor alone, or a window's upper end, is therefore no sign that it's stable. In the other limit, if its carbon can also become graphite with no barrier, which may be too easy, the precursor alone still stops up to 650 °C in rev-vdW-DF2. Other residues, or fragments that don't reach bare C, can still shut the face, so that is no sign of stability either.", "rev-vdW-DF2": 323.0, "r²SCAN+rVV10": 323.0, "optB88-vdW": 323.0}], "agreement": {"margin": 25.0, "all methods but RPBE": {"on_each_member's_sign": {"agree": 4, "disagree": 0}, "on_each_pair's_order": {"agree": 4, "disagree": 0, "too_close_to_tell": 2}}, "all methods": {"on_each_member's_sign": {"agree": 4, "disagree": 0}, "on_each_pair's_order": {"agree": 4, "disagree": 0, "too_close_to_tell": 2}}, "r²SCAN+rVV10 against rev-vdW-DF2": {"on_each_member's_sign": {"agree": 4, "disagree": 0}, "on_each_pair's_order": {"agree": 4, "disagree": 0, "too_close_to_tell": 2}, "mean_difference": 18.8, "mean_absolute_difference_as_percent_of_the_mean_size": 5.3, "mean_absolute_difference_in_changes_between_members_as_percent_of_their_mean_size": 63.6}, "optB88-vdW against rev-vdW-DF2": {"on_each_member's_sign": {"agree": 4, "disagree": 0}, "on_each_pair's_order": {"agree": 4, "disagree": 0, "too_close_to_tell": 2}, "mean_difference": 18.8, "mean_absolute_difference_as_percent_of_the_mean_size": 5.3, "mean_absolute_difference_in_changes_between_members_as_percent_of_their_mean_size": 63.6}}}, {"quantity": "the lowest temperature at which the precursor by itself goes on depositing if its carbon can also become graphite with no barrier, in K", "methods_and_checks": ["Our own mean-field simulations of thermal ALD on one face of the film, every 25 °C from 50 to 650 °C, with rate constants from plane-wave DFT: rev-vdW-DF2's structures and vibrations, and each functional's single points. Doses are 10 Pa of the precursor for 2 s and 100 Pa of each co-reactant for 10 s. optB88-vdW is close kin to rev-vdW-DF2, and RPBE has no dispersion, which can give a molecule a false barrier to landing. The model has only the film's own surface and buries free carbon only where a quantity says so, so it can miss the decomposition that ends a real window. It assumes that by-products never return, so that an uphill cycle can run, that a dose of Si or B limits itself, and that just one layer of a compound film can react in a cycle, and mixes freely. It also assumes that H and a co-reactant's own species don't crowd the precursor's, though in DFT's layers they do. Many windows rest on that, so a note gives rev-vdW-DF2's value with shared crowding where it differs. Each cycle has its own list of steps, whose choice can change a carbon-bearing precursor's growth hundreds of times, and decide whether there is any. A full layer can jam, since a step's products need their whole size in it, which can give a false lack of growth. Growth can be very sensitive to those sizes: making one residue 7% smaller cut one cycle's a hundredfold, and giving fragments that differ only in H their own sizes, in place of one, moved some onsets by over 200 K, in several functionals alike. Growth counts as the film's where it's near its composition, the precursor doesn't go on depositing with its residues, and no one foreign solid stays favoured, with over one atom a nm² of its foreign elements on the face, through all the doses (in unlimited growth, the precursor's) of the last cycle, or of most of the last ones where they swing. One usually is after some dose, so a real film may be impure. Growth doesn't count as self-limited where a longer dose of the precursor, or of a co-reactant with Al or Zn, was found to raise the deposit steeply, to several layers. All four functionals put every checked deposition from a halide, a carbonyl or RuO4 too far uphill, by about half of its enthalpy's mean size, so a lack of growth, or etching, may be false even where they agree. This model missed our pass mark against published processes (70% of each outcome right, and temperatures within 50 K, better than guessing their median and 75% in order). So did an earlier version, whose cases guided its changes. It ran at its own doses, on flat faces, and is fitted to no case, but wasn't built blind to any. Growth counted, self-limited or not, at any temperature that the paper tried, unless one foreign solid stayed favoured. The figures are rev-vdW-DF2's. Its new cases are too few for a pass. Of 6 processes that grew the metal, it grew it in 3, but all of those are just old cases with one more dose. In 6 that grew an oxide or a nitride, it grew no metal, but nothing else either. For 7 precursors, its temperatures of decomposition were a mean 219 K from the published ones (42% of the absolute temperature; +162 K with its sign), or 120 K (23%; +40 K) if their carbon can become graphite, against 85 K for guessing their median. Many of the published ones are only upper bounds, and one is disputed. On the old cases, which are no test of the changes, it grew the metal in 19 of the 24 that did (RPBE in 4, and rev-vdW-DF2 in 2 if every adsorbate crowds every other), and wrongly in 3 of the 11 that didn't. It was off by 78 K (16%; +58 K) in 18 lowest reported temperatures of growth, against 47 K for guessing, and by 267 K (50%; +255 K) in 8 of decomposition, or 126 K (24%; +37 K) with graphite, against 86 K. Temperatures outside 50 to 650 °C count as those ends, and without graphite 9 of the 15 precursors didn't decompose below 650 °C. Most of the processes that grew the metal burn the ligands of Ru, Rh or Ir, and none confirms the model's growth from a chloride, or of a silicide or an aluminide. The model also missed our pass mark on published processes for Co, Cu, Ni, Pt, W and four nitrides, with no silicide or aluminide among them. They were listed beforehand, but the model was then changed after runs on closely related cycles, and a few weren't calculated. In rev-vdW-DF2 it grew the metal in 13 of 15 that did (7 if every adsorbate crowds every other, and 4 in RPBE), though two of those were only a Cu precursor's own decomposition. The count stayed at 13 until more of nitrogen's steps were added, which made it 14, but that came after these results had been seen, so the gain is no test. It grew the metal in just 2 of 12 more that had been set aside as poorer tests. It grew a conducting nitride in 2 of 10 that did, and only from 450 °C. Of 28 that gave an oxide, another nitride or nothing, it wrongly grew the conductor in 11 (4 with that crowding), and nothing in 14. With O₂ or O₃ as the only co-reactant, all 12 processes of Co, Cu, Ni and W really gave oxides, but it gave the metal in 7. It was off by a mean 122 K (23% of the absolute temperature; +89 K with its sign) in 11 lowest reported temperatures of growth, most of all on the nitrides, against 79 K for guessing their median. In 11 temperatures of decomposition, many only bounds and none on Cu or Ni, it was off by 264 K (51%; +264 K), or 135 K (26%; +84 K) with graphite, against 66 K. Those figures count as 650 °C the 2 that didn't grow below that, and the 7 that didn't decompose (1 with graphite)."], "members": [{"member": "C49-TiSi₂(021)", "note": "No temperature can be given in RPBE. With shared crowding, 498 K. Any metal from the precursor by itself grows at this compound face's rates, though it would soon cover the face, so such growth may be false. The precursor's carbon has no sink in the model's main runs, so any that stays shuts the face, and limits the growth by assumption. A lack of deposition by the precursor alone, or a window's upper end, is therefore no sign that it's stable. In the other limit, if its carbon can also become graphite with no barrier, which may be too easy, the precursor alone first goes on depositing at 200 °C in rev-vdW-DF2. Only bare C atoms and chains become graphite, so any other fragments can jam the face, and delay that by over 100 K.", "rev-vdW-DF2": 473.0, "r²SCAN+rVV10": 523.0, "optB88-vdW": 498.0}, {"member": "C54-TiSi₂(111)", "note": "No temperature can be given in r²SCAN+rVV10, optB88-vdW and RPBE. With shared crowding, none. The precursor's carbon has no sink in the model's main runs, so any that stays shuts the face, and limits the growth by assumption. A lack of deposition by the precursor alone, or a window's upper end, is therefore no sign that it's stable. In the other limit, if its carbon can also become graphite with no barrier, which may be too easy, the precursor alone first goes on depositing at 650 °C in rev-vdW-DF2. Only bare C atoms and chains become graphite, so any other fragments can jam the face, and delay that by over 100 K. Near or below the simulated amounts of O*, DFT's layers rebuild the face or react, so their saturation is unsure, and a real face may go on reacting.", "rev-vdW-DF2": 923.0}, {"member": "C54-TiSi₂(131)", "note": "Any metal from the precursor by itself grows at this compound face's rates, though it would soon cover the face, so such growth may be false. The precursor's carbon has no sink in the model's main runs, so any that stays shuts the face, and limits the growth by assumption. A lack of deposition by the precursor alone, or a window's upper end, is therefore no sign that it's stable. In the other limit, if its carbon can also become graphite with no barrier, which may be too easy, the precursor alone first goes on depositing at 300 °C in rev-vdW-DF2. Only bare C atoms and chains become graphite, so any other fragments can jam the face, and delay that by over 100 K.", "rev-vdW-DF2": 573.0, "r²SCAN+rVV10": 723.0, "optB88-vdW": 548.0, "RPBE": 523.0}, {"member": "Ti₅Si₃(0001)", "note": "No temperature can be given in rev-vdW-DF2, r²SCAN+rVV10, optB88-vdW and RPBE. The precursor's carbon has no sink in the model's main runs, so any that stays shuts the face, and limits the growth by assumption. A lack of deposition by the precursor alone, or a window's upper end, is therefore no sign that it's stable. In the other limit, if its carbon can also become graphite with no barrier, which may be too easy, the precursor alone still stops up to 650 °C in rev-vdW-DF2. Other residues, or fragments that don't reach bare C, can still shut the face, so that is no sign of stability either."}], "agreement": {"margin": 25.0, "all methods but RPBE": {"on_each_member's_sign": {"agree": 2, "disagree": 0}, "on_each_pair's_order": {"agree": 1, "disagree": 0}}, "all methods": {"on_each_member's_sign": {"agree": 2, "disagree": 0}, "on_each_pair's_order": {"agree": 1, "disagree": 0}}, "r²SCAN+rVV10 against rev-vdW-DF2": {"on_each_member's_sign": {"agree": 2, "disagree": 0}, "on_each_pair's_order": {"agree": 1, "disagree": 0}, "mean_difference": 100.0, "mean_absolute_difference_as_percent_of_the_mean_size": 19.1, "mean_absolute_difference_in_changes_between_members_as_percent_of_their_mean_size": 100.0}, "optB88-vdW against rev-vdW-DF2": {"on_each_member's_sign": {"agree": 2, "disagree": 0}, "on_each_pair's_order": {"agree": 1, "disagree": 0}, "mean_difference": 0.0, "mean_absolute_difference_as_percent_of_the_mean_size": 4.8, "mean_absolute_difference_in_changes_between_members_as_percent_of_their_mean_size": 50.0}}}, {"quantity": "the width of the film's window of self-limited growth up to 400 °C, in K (25 for each temperature in it)", "methods_and_checks": ["Our own mean-field simulations of thermal ALD on one face of the film, every 25 °C from 50 to 650 °C, with rate constants from plane-wave DFT: rev-vdW-DF2's structures and vibrations, and each functional's single points. Doses are 10 Pa of the precursor for 2 s and 100 Pa of each co-reactant for 10 s. optB88-vdW is close kin to rev-vdW-DF2, and RPBE has no dispersion, which can give a molecule a false barrier to landing. The model has only the film's own surface and buries free carbon only where a quantity says so, so it can miss the decomposition that ends a real window. It assumes that by-products never return, so that an uphill cycle can run, that a dose of Si or B limits itself, and that just one layer of a compound film can react in a cycle, and mixes freely. It also assumes that H and a co-reactant's own species don't crowd the precursor's, though in DFT's layers they do. Many windows rest on that, so a note gives rev-vdW-DF2's value with shared crowding where it differs. Each cycle has its own list of steps, whose choice can change a carbon-bearing precursor's growth hundreds of times, and decide whether there is any. A full layer can jam, since a step's products need their whole size in it, which can give a false lack of growth. Growth can be very sensitive to those sizes: making one residue 7% smaller cut one cycle's a hundredfold, and giving fragments that differ only in H their own sizes, in place of one, moved some onsets by over 200 K, in several functionals alike. Growth counts as the film's where it's near its composition, the precursor doesn't go on depositing with its residues, and no one foreign solid stays favoured, with over one atom a nm² of its foreign elements on the face, through all the doses (in unlimited growth, the precursor's) of the last cycle, or of most of the last ones where they swing. One usually is after some dose, so a real film may be impure. Growth doesn't count as self-limited where a longer dose of the precursor, or of a co-reactant with Al or Zn, was found to raise the deposit steeply, to several layers. All four functionals put every checked deposition from a halide, a carbonyl or RuO4 too far uphill, by about half of its enthalpy's mean size, so a lack of growth, or etching, may be false even where they agree. This model missed our pass mark against published processes (70% of each outcome right, and temperatures within 50 K, better than guessing their median and 75% in order). So did an earlier version, whose cases guided its changes. It ran at its own doses, on flat faces, and is fitted to no case, but wasn't built blind to any. Growth counted, self-limited or not, at any temperature that the paper tried, unless one foreign solid stayed favoured. The figures are rev-vdW-DF2's. Its new cases are too few for a pass. Of 6 processes that grew the metal, it grew it in 3, but all of those are just old cases with one more dose. In 6 that grew an oxide or a nitride, it grew no metal, but nothing else either. For 7 precursors, its temperatures of decomposition were a mean 219 K from the published ones (42% of the absolute temperature; +162 K with its sign), or 120 K (23%; +40 K) if their carbon can become graphite, against 85 K for guessing their median. Many of the published ones are only upper bounds, and one is disputed. On the old cases, which are no test of the changes, it grew the metal in 19 of the 24 that did (RPBE in 4, and rev-vdW-DF2 in 2 if every adsorbate crowds every other), and wrongly in 3 of the 11 that didn't. It was off by 78 K (16%; +58 K) in 18 lowest reported temperatures of growth, against 47 K for guessing, and by 267 K (50%; +255 K) in 8 of decomposition, or 126 K (24%; +37 K) with graphite, against 86 K. Temperatures outside 50 to 650 °C count as those ends, and without graphite 9 of the 15 precursors didn't decompose below 650 °C. Most of the processes that grew the metal burn the ligands of Ru, Rh or Ir, and none confirms the model's growth from a chloride, or of a silicide or an aluminide. The model also missed our pass mark on published processes for Co, Cu, Ni, Pt, W and four nitrides, with no silicide or aluminide among them. They were listed beforehand, but the model was then changed after runs on closely related cycles, and a few weren't calculated. In rev-vdW-DF2 it grew the metal in 13 of 15 that did (7 if every adsorbate crowds every other, and 4 in RPBE), though two of those were only a Cu precursor's own decomposition. The count stayed at 13 until more of nitrogen's steps were added, which made it 14, but that came after these results had been seen, so the gain is no test. It grew the metal in just 2 of 12 more that had been set aside as poorer tests. It grew a conducting nitride in 2 of 10 that did, and only from 450 °C. Of 28 that gave an oxide, another nitride or nothing, it wrongly grew the conductor in 11 (4 with that crowding), and nothing in 14. With O₂ or O₃ as the only co-reactant, all 12 processes of Co, Cu, Ni and W really gave oxides, but it gave the metal in 7. It was off by a mean 122 K (23% of the absolute temperature; +89 K with its sign) in 11 lowest reported temperatures of growth, most of all on the nitrides, against 79 K for guessing their median. In 11 temperatures of decomposition, many only bounds and none on Cu or Ni, it was off by 264 K (51%; +264 K), or 135 K (26%; +84 K) with graphite, against 66 K. Those figures count as 650 °C the 2 that didn't grow below that, and the 7 that didn't decompose (1 with graphite)."], "members": [{"member": "C49-TiSi₂(021)", "note": "Any metal from the precursor by itself grows at this compound face's rates, though it would soon cover the face, so such growth may be false. The precursor's carbon has no sink in the model's main runs, so any that stays shuts the face, and limits the growth by assumption. A lack of deposition by the precursor alone, or a window's upper end, is therefore no sign that it's stable. In the other limit, if its carbon can also become graphite with no barrier, which may be too easy, the precursor alone first goes on depositing at 200 °C in rev-vdW-DF2. Only bare C atoms and chains become graphite, so any other fragments can jam the face, and delay that by over 100 K. ", "rev-vdW-DF2": 0.0, "r²SCAN+rVV10": 0.0, "optB88-vdW": 0.0, "RPBE": 0.0}, {"member": "C54-TiSi₂(111)", "note": "The precursor's carbon has no sink in the model's main runs, so any that stays shuts the face, and limits the growth by assumption. A lack of deposition by the precursor alone, or a window's upper end, is therefore no sign that it's stable. In the other limit, if its carbon can also become graphite with no barrier, which may be too easy, the precursor alone first goes on depositing at 650 °C in rev-vdW-DF2. Only bare C atoms and chains become graphite, so any other fragments can jam the face, and delay that by over 100 K. Near or below the simulated amounts of O* and Si*, DFT's layers rebuild the face or react, so their saturation is unsure, and a real face may go on reacting.", "rev-vdW-DF2": 0.0, "r²SCAN+rVV10": 0.0, "optB88-vdW": 0.0, "RPBE": 0.0}, {"member": "C54-TiSi₂(131)", "note": "Any metal from the precursor by itself grows at this compound face's rates, though it would soon cover the face, so such growth may be false. The precursor's carbon has no sink in the model's main runs, so any that stays shuts the face, and limits the growth by assumption. A lack of deposition by the precursor alone, or a window's upper end, is therefore no sign that it's stable. In the other limit, if its carbon can also become graphite with no barrier, which may be too easy, the precursor alone first goes on depositing at 300 °C in rev-vdW-DF2. Only bare C atoms and chains become graphite, so any other fragments can jam the face, and delay that by over 100 K. Near or below the simulated amounts of Si*, DFT's layers rebuild the face or react, so their saturation is unsure, and a real face may go on reacting.", "rev-vdW-DF2": 0.0, "r²SCAN+rVV10": 0.0, "optB88-vdW": 0.0, "RPBE": 0.0}, {"member": "Ti₅Si₃(0001)", "note": "The precursor's carbon has no sink in the model's main runs, so any that stays shuts the face, and limits the growth by assumption. A lack of deposition by the precursor alone, or a window's upper end, is therefore no sign that it's stable. In the other limit, if its carbon can also become graphite with no barrier, which may be too easy, the precursor alone still stops up to 650 °C in rev-vdW-DF2. Other residues, or fragments that don't reach bare C, can still shut the face, so that is no sign of stability either. Up to 400 °C the film is etched as TiI4 (which is assumed to be as volatile as TiBr4) in only some functionals (300 to 350 °C in rev-vdW-DF2; 250 to 400 °C in optB88-vdW; 200 to 325 °C in RPBE), so that may be their error.", "rev-vdW-DF2": 0.0, "r²SCAN+rVV10": 0.0, "optB88-vdW": 0.0, "RPBE": 0.0}], "agreement": {"margin": 25.0, "all methods but RPBE": {"on_each_member's_sign": {"agree": 0, "disagree": 0, "too_close_to_tell": 4}, "on_each_pair's_order": {"agree": 0, "disagree": 0, "too_close_to_tell": 6}}, "all methods": {"on_each_member's_sign": {"agree": 0, "disagree": 0, "too_close_to_tell": 4}, "on_each_pair's_order": {"agree": 0, "disagree": 0, "too_close_to_tell": 6}}, "r²SCAN+rVV10 against rev-vdW-DF2": {"on_each_member's_sign": {"agree": 0, "disagree": 0, "too_close_to_tell": 4}, "on_each_pair's_order": {"agree": 0, "disagree": 0, "too_close_to_tell": 6}, "mean_difference": 0.0, "mean_absolute_difference_as_percent_of_the_mean_size": null, "mean_absolute_difference_in_changes_between_members_as_percent_of_their_mean_size": null}, "optB88-vdW against rev-vdW-DF2": {"on_each_member's_sign": {"agree": 0, "disagree": 0, "too_close_to_tell": 4}, "on_each_pair's_order": {"agree": 0, "disagree": 0, "too_close_to_tell": 6}, "mean_difference": 0.0, "mean_absolute_difference_as_percent_of_the_mean_size": null, "mean_absolute_difference_in_changes_between_members_as_percent_of_their_mean_size": null}, "RPBE against rev-vdW-DF2": {"on_each_member's_sign": {"agree": 0, "disagree": 0, "too_close_to_tell": 4}, "on_each_pair's_order": {"agree": 0, "disagree": 0, "too_close_to_tell": 6}, "mean_difference": 0.0, "mean_absolute_difference_as_percent_of_the_mean_size": null, "mean_absolute_difference_in_changes_between_members_as_percent_of_their_mean_size": null}}}]}